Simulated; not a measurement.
{"film": "amorphous In–Zn oxide (In:Zn = 1:1)", "defect": "two H in an oxygen vacancy", "series": "Pairs of H in oxygen vacancies in amorphous In–Zn oxide (In:Zn = 1:1), from site to site", "method": "Plane-wave PAW DFT in our DFT code, at the one k-point (¼, ¼, ¼) and at the film's own fixed lattice. r²SCAN found the structures, with the middle of a smooth cutoff at 330 eV in the searches and then at 540 eV. HSE06, DD-PBE0 and HISS are single points at those structures, at 510 eV. DD-PBE0 has 1/ε∞ = 0.248 of exact exchange, by the film's calculated ε∞, and HISS is a double range-separated hybrid. An even number of electrons was relaxed without spin, and then tested for a lower magnetic state in r²SCAN, but in the hybrids only at saddles with a narrow gap. \"HSE06, relaxed\" is no single point, but has each structure converged again in HSE06. At each charge DFT relaxed starting structures about the site, and for a full shell that stayed there a learned potential proposed more. The lowest form at the site was taken, which needn't be the lowest in the cell. Where hops were searched, it then settled, step by step, into any lower minimum that it reaches with its electrons kept, either over less than 0.2 eV or, if that minimum is no hop away, by a way no higher than its lowest hop. Values are for the settled form unless they say otherwise. At charge 0 only forms with both H on metals were searched, and others may lie lower. At +2, which was searched less widely, the pair is H₂, or one H on metal with a hydroxyl near it. A hop moves an O or H by over 1.5 Å to another site, or changes what an H is bonded to. It keeps any trapped electrons at every minimum and saddle on its way, and in r²SCAN has a barrier back of at least 0.15 eV. Its barrier is r²SCAN's highest saddle over the start, with no zero-point energy or correction for images. Where it has several, those within 0.1 eV of that one were tested too, and some lower ones, as where its prefactor is large. Its rate adds the waiting time over any of them that lengthens the wait by a quarter or more in some method. An untested one may still be the slowest. A rate is along that one way, and counts no time in any minimum but the start. A hop's end may fall further. A single hop may be undone, so these aren't the activation energies of diffusion. Climbing-image nudged elastic bands (NEBs) ran towards the likeliest neighbouring minima. A saddle was sought at each hump, and any that converged was relaxed down both sides, until saddles, or NEBs with no hump, joined the two ends, or a few rounds had run. The lowest hops found are given, with each sort of end in turn. Rates are from harmonic transition-state theory with quantum modes and no thermal expansion, times Skodje and Truhlar's tunnelling factor for a parabolic barrier. A prefactor is one saddle's rate divided by exp(−barrier/kT), so it includes the zero-point energy, which the barrier leaves out. Every method's rate has r²SCAN's prefactor, in which any other mode within 15 cm⁻¹ of zero counts as 15. The modes are the whole cell's, at the lower cutoff. Structures and charges are r²SCAN's. In, Ga and Zn count as bonded to O within 2.65, 2.35 and 2.5 Å, and to H within 2.45, 2.2 and 2.25. A bond to O is broken or made if it passes that by 0.15 Å on both sides. Coordinates are in Å from the O, the vacant site, the H or the middle of two H.", "film's_making": "The film is modelled by 7 cubic, periodic and stoichiometric cells of 162 atoms, with no surface and no hydrogen of their own. A learned potential cooled each from a melt, at 10 K/ps from 1,900 to 700 K, at no pressure. 5 more of this film's cells were dropped for beginning to crystallise. r²SCAN relaxed the cells to zero pressure, though a cube keeps a shear stress of about 1 GPa, and aged them: it put a vacancy (neutral, and +2) or a proton at each O, or a hydride beside each metal atom, relaxed, undid that and relaxed again, and kept any form that was over 0.04 eV lower with no O–O or metal–metal bond. A wider search can still find lower ones. A sputtered or ALD film isn't made so, and its structure may differ.", "known_errors": "At 34 sites r²SCAN's search was repeated with twice the effort and another seed. Of their 50 lowest barriers, 37 stayed within 0.05 eV. The rest moved by a median of 24%, and three several-fold, mostly as the defect began in another form. At the full cutoff and with opposite finite differences, 12 hops' r²SCAN prefactors moved by 0.08 of a decade (root mean square; 20%), but the harmonic approximation itself wasn't tested. Converged again in cells eight times as large, in r²SCAN at the lower cutoff, 61 barriers moved by 0.10 eV (root mean square; 12% of their mean), and most where the defect rearranges the film widely. Nine more had saddles whose filled level lay over r²SCAN's conduction edge or within 0.3 eV of it, and at least four of those ionised. Even with their electrons kept at the defect, the nine fell by 25% on average (17% in HSE06 at those structures), and two by over 75%. At the same structures, 31 r²SCAN barriers differed in VASP by 0.05 eV (root mean square; 6%). Against the RPA at the same structures, 36 barriers of defects with H were on average 12% lower in r²SCAN, and 7 to 8% in HSE06 and DD-PBE0, while HISS's scattered by 12%. For 24 of bare vacancies, the root mean square difference was 5% in HSE06 and DD-PBE0, 10% in r²SCAN and 14% in HISS.", "lab_check": "We found no measured barrier or rate that is known to be this defect's, so these values are unchecked. Models of films' anneals and transistors' drift that were built on like calculations have missed their tests against measurements.", "cell": {"atoms": "In36 Zn36 O90", "side_Å": 12.81, "film's_density_g/cm³": 6.32}, "site": "cell 7, site 131 (In3Zn), an O that was chosen at random, apart from its cell's others", "charges": [{"charge": "0", "start": {"vacant_O_site_in_the_perfect_film": {"its_metals_(and_how_many_O_each_has)": "Zn at 1.93 Å (4 O), In at 2.11 Å (6 O), In at 2.13 Å (6 O), In at 2.62 Å (6 O)", "Bader_charge_e": -1.31, "electron's_potential_energy_over_the_mean_at_O_eV": -0.17}, "hydrogen_is": "two H on metals", "hydrogen": [{"nearest_O_Å": 2.459, "its_metals": "Zn at 1.62 Å (3 O), In at 1.86 Å (4 O)", "other_H_Å": 2.196, "Bader_charge_e": -0.44}, {"nearest_O_Å": 2.498, "its_metals": "In at 1.83 Å (5 O), In at 2.07 Å (5 O), In at 2.29 Å (4 O)", "other_H_Å": 2.196, "Bader_charge_e": -0.49}]}, "search": "31 relaxations at neighbouring places, 23 NEBs and 28 saddles", "ionising": "It can give electrons to the conduction band, as it becomes one H on metal and a hydroxyl. In r²SCAN the lowest such way found has its top 0.81 eV over the start. That is only an upper bound, and has no rate, since the band lies well over its true edge at this k-point.", "hops": [{"hop": "H moves among the metals", "saddles_on_the_way": 3, "at_the_highest": "a rearrangement on the way", "H_moves_Å": [2.84, 1.01], "film's_change": {"furthest_move": "O by 2.02 Å", "move_over_0.5_Å": "7 O and 2 In", "bonds_broken": "6 In–O and 1 Zn–O", "bonds_made": "4 In–O and 1 Zn–O"}, "saddle": {"its_unstable_mode_moves_most": "O", "hydrogen": [{"nearest_O_Å": 2.466, "its_metals": "Zn at 1.66 Å (2 O), In at 1.86 Å (4 O)", "other_H_Å": 2.448, "Bader_charge_e": -0.38}, {"nearest_O_Å": 2.727, "its_metals": "Zn at 1.68 Å (2 O), In at 1.86 Å (5 O)", "other_H_Å": 2.448, "Bader_charge_e": -0.47}], "moving_O's_metals": "Zn at 2.04 Å (5 O), Zn at 2.09 Å (5 O), In at 2.26 Å (6 O), In at 2.46 Å (6 O)", "atoms_within_3.5_Å_of_the_moving_O_xyz": "O 0.00 0.00 0.00; Zn -1.84 -0.87 0.16; Zn 0.02 -0.83 -1.91; In -0.68 1.06 1.87; In -0.71 1.96 -1.31; H 2.42 0.39 0.31; O -2.19 1.24 0.33; O 1.10 0.85 -2.26; In 2.31 -1.42 -0.11; O -1.42 -0.96 2.22; O -2.03 -1.16 -1.85; O 1.03 0.13 2.93; O 1.32 -2.30 -1.67; Zn 2.62 0.61 1.94; O 1.23 -2.81 1.30", "imaginary_wavenumber_cm⁻¹": 89}, "end": {"hydrogen_is": "two H on metals", "hydrogen": [{"nearest_O_Å": 2.476, "its_metals": "Zn at 1.69 Å (2 O), In at 1.85 Å (4 O)", "other_H_Å": 2.477, "Bader_charge_e": -0.38}, {"nearest_O_Å": 2.75, "its_metals": "Zn at 1.71 Å (2 O), In at 1.89 Å (5 O)", "other_H_Å": 2.477, "Bader_charge_e": -0.49}]}, "end_over_the_start_eV": {"r²SCAN": 0.03, "HSE06": -0.06, "DD-PBE0": -0.06, "HISS": -0.18, "HSE06, relaxed": -0.08}, "barrier_eV": {"r²SCAN": 0.35, "HSE06": 0.52, "DD-PBE0": 0.52, "HISS": 0.79}, "barrier's_range_across_methods": {"eV": 0.43, "percent_of_their_mean": 79}, "zero-point_change_eV": -0.1, "other_saddles_that_slow_it": [{"over_r²SCAN's_highest_eV": {"r²SCAN": -0.01, "HSE06": -0.05, "DD-PBE0": -0.05, "HISS": -0.14}, "imaginary_wavenumber_cm⁻¹": 95, "zero-point_change_eV": -0.08, "prefactor_THz": {"100 °C": 58.0, "250 °C": 40.0, "400 °C": 34.0}}, {"over_r²SCAN's_highest_eV": {"r²SCAN": -0.1, "HSE06": -0.2, "DD-PBE0": -0.2, "HISS": -0.36}, "imaginary_wavenumber_cm⁻¹": 43, "zero-point_change_eV": -0.07, "prefactor_THz": {"100 °C": 24.0, "250 °C": 15.0, "400 °C": 12.0}}], "rates": {"100 °C": {"prefactor_THz": 840.0, "log10_of_the_rate_per_second": {"r²SCAN": 9.1, "HSE06": 7.3, "DD-PBE0": 7.3, "HISS": 4.2}, "range_in_decades": 4.8, "H's_rate_over_D's": 1.2}, "250 °C": {"prefactor_THz": 550.0, "log10_of_the_rate_per_second": {"r²SCAN": 10.2, "HSE06": 8.9, "DD-PBE0": 9.0, "HISS": 6.9}, "range_in_decades": 3.2, "H's_rate_over_D's": 1.2}, "400 °C": {"prefactor_THz": 460.0, "log10_of_the_rate_per_second": {"r²SCAN": 10.7, "HSE06": 9.9, "DD-PBE0": 9.9, "HISS": 8.4}, "range_in_decades": 2.3, "H's_rate_over_D's": 1.1}}, "notes": ["At the saddle, relaxing in HSE06 led to another structure, with a move of 0.8 Å, so that has no value.", "Its rates, and H's over D's (in r²SCAN), count the other saddles given too, while the barrier and the prefactor beside them are those of r²SCAN's highest alone. A height over it is from single points at both saddles, as the search left them, with spin tested only at a narrow gap."]}, {"hop": "from two H on metals to one H on metal and a hydroxyl", "saddles_on_the_way": 1, "H_moves_Å": [1.56, 1.75], "film's_change": {"furthest_move": "O by 1.10 Å", "move_over_0.5_Å": "1 O and 1 In", "bonds_broken": "2 In–O", "bonds_made": "2 In–O"}, "saddle": {"its_unstable_mode_moves_most": "H", "hydrogen": [{"nearest_O_Å": 2.512, "its_metals": "In at 1.79 Å (4 O), Zn at 2.23 Å (3 O)", "other_H_Å": 1.091, "Bader_charge_e": -0.29}, {"nearest_O_Å": 2.813, "its_metals": "Zn at 1.78 Å (3 O), In at 1.95 Å (3 O)", "other_H_Å": 1.091, "Bader_charge_e": -0.17}], "atoms_within_3.5_Å_of_the_moving_H_xyz": "H 0.00 0.00 0.00; H 0.46 0.24 0.96; Zn -1.22 1.30 -0.06; In -0.48 -0.91 -1.65; In 0.96 -0.74 2.37; O -2.31 0.71 1.45; O 2.91 0.12 0.44; O -0.30 2.96 0.43; O 1.07 -0.01 -2.84; In 2.66 0.52 -1.55; O -2.08 -2.40 -0.12; In -0.22 -3.13 0.61; O 0.42 -2.85 -1.44; O -2.76 1.34 -1.26; O 1.64 -2.53 1.41; O -1.00 -2.08 2.41", "imaginary_wavenumber_cm⁻¹": 522}, "end": {"hydrogen_is": "one H on metal and a hydroxyl", "hydrogen": [{"nearest_O_Å": 0.997, "next_O_Å": 2.61, "between_those_O_Å": 2.97, "nearest_O's_metals": "Zn at 2.01 Å (4 O), In at 2.14 Å (5 O), In at 2.21 Å (6 O)", "other_H_Å": 1.414, "Bader_charge_e": 0.55}, {"nearest_O_Å": 2.398, "its_metals": "In at 1.82 Å (4 O), Zn at 2.01 Å (3 O)", "other_H_Å": 1.414, "Bader_charge_e": -0.48}], "trapped_electrons": {"of_the_highest_filled_level": "In with 3 O has 21% (and gains 0.84 e), Zn with 3 O has 11% (and gains 0.26 e)", "closest_of_those_metals": "In–Zn at 2.59 Å, against 2.89 in the perfect film"}}, "end_over_the_start_eV": {"r²SCAN": -0.31, "HSE06": -0.36, "DD-PBE0": -0.35, "HISS": -0.14, "HSE06, relaxed": -0.37}, "barrier_eV": {"r²SCAN": 0.79, "HSE06": 0.87, "DD-PBE0": 0.89, "HISS": 1.06, "HSE06, relaxed": 0.87}, "barrier's_range_across_methods": {"eV": 0.27, "percent_of_their_mean": 30}, "zero-point_change_eV": -0.1, "rates": {"100 °C": {"prefactor_THz": 230.0, "log10_of_the_rate_per_second": {"r²SCAN": 3.7, "HSE06": 2.6, "DD-PBE0": 2.4, "HISS": 0.0, "HSE06, relaxed": 2.6}, "range_in_decades": 3.7, "H's_rate_over_D's": 2.3}, "250 °C": {"prefactor_THz": 120.0, "log10_of_the_rate_per_second": {"r²SCAN": 6.5, "HSE06": 5.7, "DD-PBE0": 5.5, "HISS": 3.9, "HSE06, relaxed": 5.7}, "range_in_decades": 2.6, "H's_rate_over_D's": 1.8}, "400 °C": {"prefactor_THz": 91.0, "log10_of_the_rate_per_second": {"r²SCAN": 8.1, "HSE06": 7.4, "DD-PBE0": 7.3, "HISS": 6.0, "HSE06, relaxed": 7.4}, "range_in_decades": 2.0, "H's_rate_over_D's": 1.6}}, "notes": ["At the end, in r²SCAN, the highest filled level lies over the conduction edge or within 0.3 eV of it, so in a larger cell the band may take its electrons."]}, {"hop": "from two H on metals to H₂", "saddles_on_the_way": 1, "H_moves_Å": [2.19, 1.58], "film's_change": {"furthest_move": "Zn by 0.40 Å"}, "saddle": {"its_unstable_mode_moves_most": "H", "hydrogen": [{"nearest_O_Å": 2.579, "its_metals": "Zn at 1.92 Å (3 O), In at 2.00 Å (5 O), In at 2.34 Å (5 O)", "other_H_Å": 0.936, "Bader_charge_e": -0.08}, {"nearest_O_Å": 2.389, "its_metals": "In at 1.88 Å (5 O), In at 2.40 Å (5 O)", "other_H_Å": 0.936, "Bader_charge_e": -0.29}], "atoms_within_3.5_Å_of_the_moving_H_xyz": "H 0.00 0.00 0.00; H 0.26 -0.69 -0.57; Zn -1.18 1.49 0.27; In 0.76 0.29 1.83; In -0.99 -0.79 -1.96; O 2.51 0.52 0.26; O 1.17 -1.96 1.31; O -2.08 0.91 -1.39; In -0.61 -2.67 0.47; In 2.20 0.92 -1.74; O 0.57 0.35 -2.96; Zn 2.74 -1.41 0.20; O -2.45 -1.98 -0.44; O -0.06 -2.77 -1.71; O -2.80 1.17 1.32; O -1.72 -1.83 2.17", "imaginary_wavenumber_cm⁻¹": 559}, "end": {"hydrogen_is": "H₂", "hydrogen": [{"nearest_O_Å": 2.267, "its_metals": "In at 2.23 Å (5 O), In at 2.35 Å (4 O), In at 2.43 Å (5 O)", "other_H_Å": 0.751, "Bader_charge_e": -0.12}, {"nearest_O_Å": 2.025, "its_metals": "In at 2.25 Å (5 O), In at 2.44 Å (5 O)", "other_H_Å": 0.751, "Bader_charge_e": 0.03}], "trapped_electrons": {"of_the_highest_filled_level": "Zn with 3 O has 18% (and gains 0.46 e), In with 4 O has 16% (and gains 0.59 e)", "closest_of_those_metals": "Zn–In at 2.66 Å, against 3.24 in the perfect film"}}, "end_over_the_start_eV": {"r²SCAN": 0.8, "HSE06": 0.84, "DD-PBE0": 0.84, "HISS": 1.06, "HSE06, relaxed": 0.82}, "barrier_eV": {"r²SCAN": 1.15, "HSE06": 1.23, "DD-PBE0": 1.24, "HISS": 1.43, "HSE06, relaxed": 1.22}, "barrier's_range_across_methods": {"eV": 0.28, "percent_of_their_mean": 22}, "zero-point_change_eV": -0.06, "rates": {"100 °C": {"prefactor_THz": 65.0, "log10_of_the_rate_per_second": {"HSE06": -2.8, "DD-PBE0": -2.9, "HISS": -5.4, "HSE06, relaxed": -2.7}, "range_in_decades": 2.8, "H's_rate_over_D's": 1.7}, "250 °C": {"prefactor_THz": 47.0, "log10_of_the_rate_per_second": {"HSE06": 1.8, "DD-PBE0": 1.7, "HISS": -0.1, "HSE06, relaxed": 1.9}, "range_in_decades": 2.0, "H's_rate_over_D's": 1.5}, "400 °C": {"prefactor_THz": 40.0, "log10_of_the_rate_per_second": {"HSE06": 4.4, "DD-PBE0": 4.3, "HISS": 2.9, "HSE06, relaxed": 4.5}, "range_in_decades": 1.5, "H's_rate_over_D's": 1.4}}, "notes": ["At the saddle, in r²SCAN, the highest filled level lies over the conduction edge or within 0.3 eV of it, so in a larger cell the band may take its electrons.", "At the end, in r²SCAN, the highest filled level lies over the conduction edge or within 0.3 eV of it, so in a larger cell the band may take its electrons."]}]}], "note_on_the_runs": "A run of rough relaxations has up to four, with the time of all and the steps of the longest.", "run_times": ["rough r²SCAN relaxations of a search, in our DFT code, 8 runs (163 atoms): 269 to 635 s each on 8 vCPUs (AMD EPYC).", "rough r²SCAN bands, with their saddles and descents, in our DFT code, 23 runs (163 atoms): 201 to 2,580 s each on 8 vCPUs (AMD EPYC).", "r²SCAN saddle search and single point, in our DFT code, 4 runs (163 atoms): 253 to 349 s each on 8 vCPUs (AMD EPYC).", "single points in HSE06, DD-PBE0, HISS, with the search for lower states, in our DFT code, 6 runs (163 atoms): 36 to 105 s each on one H200.", "HSE06 saddle search and single point, in our DFT code, 3 runs (163 atoms): 27 to 85 s each on one H200.", "r²SCAN relaxation and single point, in our DFT code, 3 runs (163 atoms): 170 to 297 s each on 8 vCPUs (AMD EPYC).", "HSE06 relaxation and single point, in our DFT code, 3 runs (163 atoms): 19 to 20 s each on one H200.", "the whole cell's rough r²SCAN force constants, by finite differences, in our DFT code, 4 runs (163 atoms): 169 to 199 s each on one H200.", "the whole cell's rough r²SCAN force constants, by finite differences, in our DFT code, 2 runs (163 atoms): 158 to 170 s each on one H100.", "single points in r²SCAN, HSE06, DD-PBE0, HISS, with the search for lower states, in our DFT code, 3 runs (163 atoms): 38 to 46 s each on one H100."]}